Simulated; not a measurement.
{"property": "how strain changes a point defect's energies", "host": "polar Hf0.5Zr0.5O2 with its cations ordered", "formula": "HfZrO4", "defect": "La on a site of Zr paired with Y on a site of Hf", "symbol": "La_Zr–Y_Hf", "method": "Plane-wave PAW DFT, in a supercell of 144 sites with one k-point away from Γ, Gaussian smearing of 0.01 eV and no symmetry, at 0 K and without vibrations, dispersion or spin–orbit coupling. Each charge starts from its own lowest site, structure and spin, which a search of many sites, rebonded shapes and random moves had found in r²SCAN and HSE06, without strain and with an older build. HSE06 relaxed the atoms to 0.005 eV/Å without strain, and to 0.01 at each strain of the series. DD-r²SCAN and r²SCAN each moved the atoms again, without strain. Each method has its own lattice and elastic constants, and its cutoff's middle is 510 eV in HSE06, 570 eV in DD-r²SCAN and 570 eV in r²SCAN. DD-r²SCAN is a dielectric-dependent global hybrid on r²SCAN, whose 20.5% of exact exchange is the inverse of r²SCAN's optical permittivity. Each relaxed cell was searched for lower electronic states. A strained one starts from the unstrained structure and magnetic order, so another form may come lower under strain. Dipoles come from the stress less the perfect supercell's, averaged over the defect's own symmetry. Charged formation energies have Kumagai and Oba's correction, with r²SCAN's static permittivity and its slope in the strain. Their dipoles take the band edge's own slope, in place of the program's estimated offset.", "known_error": "Against measurements, and as a share of their mean size, HSE06 missed the volumes of 12 dopants in Si, Ge, GaAs and diamond by 20% on average, the pressure shifts of 16 levels in Si, Ge, GaAs and InP by 19%, and the traceless dipoles of 6 defects in Si and diamond by 26%, with every clear sign right. Most of those levels' shifts are largely the band's own. No other host was checked, and so no oxide or nitride.", "definitions": "Strain and stress are positive in tension. The conventional cell's a lies along x and its b in the plane of x and y, and tensors are listed as xx, yy, zz, yz, xz and xy. The elastic dipole is minus the formation energy's slope in the strain, with the atoms' chemical potentials fixed. The relaxation volume is that energy's slope in the pressure, where 1 Å³ is 6.24 meV/GPa. It's the crystal's change of volume at a fixed number of sites. An atom's listed neighbours are only its nearest, and may leave out bonds that are over about a tenth longer. A charged defect's values depend on where its electrons go, and have the Fermi level tied to the valence band's top unless they name the conduction band. Where a strain splits either edge, dipoles and slopes take its mean, while the series takes the highest valence state and the lowest conduction one. Under biaxial strain the crystal is a film on the named plane with a free face, and under uniaxial stress a bar along the named direction with free sides, both by linear elasticity. The values hold only for the printed form and its copies under the host's symmetry. Any form on an unlike site or along an unlike bond wasn't strained, though it can lie close in energy and have slopes of the other sign.", "notes": ["At the charge -2: In the search this pair lay above its separated parts at every Fermi level, so it isn't bound, and would last only while they can't move.", "By the search it can also take the charge +1 and +2, at which it wasn't strained."], "host_crystal": {"space_group": "Pc", "a_b_c_Å": {"HSE06": [5.256, 5.046, 5.072], "DD-r²SCAN": [5.242, 5.034, 5.059], "r²SCAN": [5.265, 5.051, 5.078]}, "β_in_HSE06_degrees": 90.2, "volume_per_atom_Å3": {"HSE06": 11.21, "DD-r²SCAN": 11.13, "r²SCAN": 11.25}, "bulk_modulus_GPa": {"HSE06": 215, "DD-r²SCAN": 227, "r²SCAN": 214}, "elastic_constants_in_HSE06_GPa": {"C11": 370, "C12": 141, "C13": 105, "C22": 415, "C23": 132, "C25": 3, "C33": 406, "C35": 3, "C44": 95, "C46": -2, "C55": 88, "C66": 130}, "band_gap_eV": {"HSE06": 5.63, "DD-r²SCAN": 6.36, "r²SCAN": 4.47}, "gap_under_pressure_meV_per_GPa": {"HSE06": 10.9, "DD-r²SCAN": 13.5, "r²SCAN": 13.0}, "dipole_to_add_per_unit_charge_for_the_conduction_band_in_HSE06_eV": [-0.3, 3.6, 4.3, 0.0, 0.6, 0.0]}, "states": [{"charge": 0, "net_spin_μB": 0, "structure_in_HSE06": {"point_group_within_0.1_Å": "1", "in_words": "One La has 6 O at 2.27 to 2.48 Å and 2 O at 2.66 to 2.69 Å, and lies 0.25 Å from a site of Zr, which in the perfect crystal has 7 neighbours at a mean 2.16 Å. One Y has 7 O at 2.20 to 2.34 Å, and lies on a site of Hf, which in the perfect crystal has 7 neighbours at a mean 2.15 Å. The host's other largest moves are O by 0.88 Å, Zr by 0.50 Å, O by 0.46 Å and O by 0.32 Å.", "nearest_atoms_Å": ["Y 1.38 0.12 1.27", "La -1.38 -0.12 -1.27", "O 0.29 -1.52 0.30", "O -0.05 1.16 2.57", "O 2.00 -0.96 3.15", "O -0.12 1.27 -0.01", "O 2.58 1.49 -0.08", "O 2.69 1.49 2.55", "O 2.97 -1.22 0.21", "O -3.36 -1.03 -2.14", "O -2.20 -1.01 0.75", "O 0.15 1.17 -2.66", "O -2.65 1.51 -2.62", "O -2.81 1.44 0.02", "O -0.36 -2.42 -2.15", "Zr 1.48 -2.45 -1.03"]}, "Bader_charges_and_volumes_in_HSE06": "La +2.20 e and 16.7 Å³; Y +2.26 e and 11.3 Å³; the perfect host's Hf +2.78 e and 9.7 Å³; the perfect host's O -1.38 e and 11.9 Å³; the perfect host's Zr +2.74 e and 9.8 Å³", "elastic_dipole_eV": {"HSE06": [23.4, 27.6, 33.7, 0.0, -0.4, 1.1], "DD-r²SCAN": [24.9, 28.5, 34.4, 0.0, -0.4, 1.1], "r²SCAN": [23.7, 27.3, 33.2, 0.0, -0.6, 1.3]}, "relaxation_volume_Å3": {"HSE06": 20.9, "DD-r²SCAN": 20.7, "r²SCAN": 21.0}, "slopes_of_the_formation_energy": {"meV_per_%_of_biaxial_strain": {"(0 0 1)": {"HSE06": -314, "DD-r²SCAN": -327, "r²SCAN": -310}}, "meV_per_%_of_strain_under_uniaxial_stress": {"[1 0 0]": {"HSE06": -99, "DD-r²SCAN": -103, "r²SCAN": -98}}}}, {"charge": -2, "net_spin_μB": 0, "structure_in_HSE06": {"point_group_within_0.1_Å": "1", "in_words": "One La has 7 O at 2.22 to 2.47 Å and 1 O at 2.87 Å, and lies 0.15 Å from a site of Zr, which in the perfect crystal has 7 neighbours at a mean 2.16 Å. One Y has 7 O at 2.19 to 2.32 Å, and lies on a site of Hf, which in the perfect crystal has 7 neighbours at a mean 2.15 Å. The host's other largest moves are O by 0.31 Å and O by 0.30 Å.", "nearest_atoms_Å": ["Y 1.41 0.04 1.25", "La -1.41 -0.04 -1.25", "O 0.39 -1.65 0.31", "O -0.02 1.12 2.59", "O -0.56 -1.86 -2.21", "O 3.23 -1.01 0.44", "O -0.07 1.27 0.04", "O 2.00 -0.97 3.19", "O 2.60 1.50 -0.07", "O 2.71 1.46 2.55", "O -3.39 -1.03 -2.13", "O -2.16 -0.99 0.80", "O 0.20 1.19 -2.64", "O -2.66 1.52 -2.64", "O -2.84 1.48 0.06"]}, "Bader_charges_and_volumes_in_HSE06": "La +2.18 e and 15.9 Å³; Y +2.26 e and 11.4 Å³", "elastic_dipole_eV": {"HSE06": [21.7, 35.4, 32.3, 5.0, -0.5, -0.3], "DD-r²SCAN": [23.6, 37.1, 33.7, 5.1, -0.6, -0.3], "r²SCAN": [22.1, 35.1, 32.2, 4.8, -0.6, -0.3]}, "relaxation_volume_Å3": {"HSE06": 21.7, "DD-r²SCAN": 21.9, "r²SCAN": 22.0}, "relaxation_volume_with_the_Fermi_level_at_the_conduction_band_Å3": {"HSE06": 18.2, "DD-r²SCAN": 17.6, "r²SCAN": 17.8}, "slopes_of_the_formation_energy": {"meV_per_%_of_biaxial_strain": {"(0 0 1)": {"HSE06": -382, "DD-r²SCAN": -405, "r²SCAN": -378}}, "meV_per_%_of_strain_under_uniaxial_stress": {"[1 0 0]": {"HSE06": -62, "DD-r²SCAN": -65, "r²SCAN": -60}}}}], "levels": [{"transition": "(0/-2)", "above_the_valence_band_eV": {"HSE06": 1.09, "DD-r²SCAN": 1.38, "r²SCAN": 0.27}, "growth_of_its_distance_from_the_valence_band_meV_per_GPa": {"HSE06": 2, "DD-r²SCAN": 4, "r²SCAN": 3}, "growth_of_its_distance_from_the_conduction_band_meV_per_GPa": {"HSE06": 8, "DD-r²SCAN": 10, "r²SCAN": 10}}], "agreement_of_the_methods": "Each of the defect's volumes and slopes has 3 methods. Of the 8 that aren't close to zero, they agree on every sign, and their range is a median 5% of the largest size. They agree on the order of the charges' volumes.", "series_in_HSE06": {"hydrostatic_pressure": {"volume_change_%": [-1.5, 0.0, 1.5], "pressure_GPa": [3.38, 0.0, -3.06], "band_gap_eV": [5.668, 5.627, 5.598], "charge_0": {"change_in_formation_energy_meV": [427, 0, -415], "mean_distance_from_La_to_its_6_nearest_O_Å": [2.383, 2.39, 2.399], "mean_distance_from_Y_to_its_7_nearest_O_Å": [2.246, 2.259, 2.272]}, "charge_-2": {"change_in_formation_energy_meV": [453, 0, -429], "mean_distance_from_La_to_its_7_nearest_O_Å": [2.362, 2.374, 2.387], "mean_distance_from_Y_to_its_7_nearest_O_Å": [2.25, 2.263, 2.275]}, "(0/-2)_above_the_valence_band_eV": [1.105, 1.092, 1.085]}, "biaxial_strain_on_(0 0 1)": {"strain_%": [-2.0, -1.0, 0.0, 1.0, 2.0], "stress_GPa": [-10.21, -4.89, 0.0, 4.36, 8.01], "volume_change_per_unit_strain": 1.42, "band_gap_eV": [5.648, 5.638, 5.627, 5.625, 5.643], "rise_of_the_valence_top_beyond_its_mean_slope_meV": [0, -1, 0, -4, -19], "charge_0": {"change_in_formation_energy_meV": [635, 317, 0, -306, -587], "mean_distance_from_La_to_its_6_nearest_O_Å": [2.377, 2.383, 2.39, 2.398, 2.406], "mean_distance_from_Y_to_its_7_nearest_O_Å": [2.237, 2.248, 2.259, 2.271, 2.282]}, "charge_-2": {"change_in_formation_energy_meV": [772, 390, 0, -375, -709], "mean_distance_from_La_to_its_7_nearest_O_Å": [2.355, 2.364, 2.374, 2.385, 2.397], "mean_distance_from_Y_to_its_7_nearest_O_Å": [2.242, 2.252, 2.263, 2.274, 2.285]}, "(0/-2)_above_the_valence_band_eV": [1.16, 1.128, 1.092, 1.057, 1.031]}, "uniaxial_stress_along_[1 0 0]": {"strain_%": [-1.0, 0.0, 1.0], "stress_GPa": [-3.24, 0.0, 2.98], "volume_change_per_unit_strain": 0.55, "band_gap_eV": [5.607, 5.627, 5.648], "charge_0": {"change_in_formation_energy_meV": [101, 0, -96], "mean_distance_from_La_to_its_6_nearest_O_Å": [2.388, 2.39, 2.393], "mean_distance_from_Y_to_its_7_nearest_O_Å": [2.255, 2.259, 2.262]}, "charge_-2": {"change_in_formation_energy_meV": [64, 0, -61], "mean_distance_from_La_to_its_7_nearest_O_Å": [2.37, 2.374, 2.378], "mean_distance_from_Y_to_its_7_nearest_O_Å": [2.259, 2.263, 2.267]}, "(0/-2)_above_the_valence_band_eV": [1.074, 1.092, 1.109]}}, "run_times": ["HSE06 relaxation and search for lower states of the perfect supercell, in the DFT code (144 atoms): 38 s on one H100.", "HSE06 relaxation and search for lower states, in the DFT code, 2 runs (144 atoms): 40 to 49 s each on one H100.", "HSE06 relaxations and searches for lower states under strain of the perfect supercell, in the DFT code, 2 runs (144 atoms): 71 to 140 s each on one H200.", "HSE06 relaxations and searches for lower states under strain of the perfect supercell, in the DFT code (144 atoms): 72 s on one H100.", "HSE06 relaxations and searches for lower states under strain, in the DFT code, 2 runs (144 atoms): 267 to 287 s each on one H100.", "DD-r²SCAN relaxation and search for lower states of the perfect supercell, in the DFT code (144 atoms): 51 s on one H100.", "DD-r²SCAN relaxation and search for lower states, in the DFT code, 2 runs (144 atoms): 49 to 52 s each on one H100.", "r²SCAN relaxation and search for lower states of the perfect supercell, in the DFT code (144 atoms): 185 s on 8 vCPUs (AMD EPYC).", "r²SCAN relaxation and search for lower states, in the DFT code, 2 runs (144 atoms): 316 to 354 s each on 8 vCPUs (AMD EPYC 9755)."]}